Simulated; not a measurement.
{"material": "Fm-3m TbAs(100) on Fm-3m PbSe(100)", "family": "metals on semiconductors and insulators", "design": {"substrate": "PbSe", "film": "TbAs", "fit": 1}, "method": "One abrupt interface between two stoichiometric slabs in vacuum, at 0 K, with the film strained to the substrate. Indices are on the axes of each space group's standard setting. Each crystal was relaxed beforehand in r²SCAN+rVV10 in VASP. The learned potential PET-MAD ranked its faces and endings, and with D3 chose the arrangement, and but for magnetic metals and some other magnets set the film's thinning and inner displacements and each slab's far face, which DFT holds as they are. r²SCAN+rVV10 in our DFT code (PAW, 480 eV, dipole correction) relaxed up to 6 Å on each side of the interface, and the same atoms of each slab alone, for up to three pairs of endings. The values are those of the pair with the highest work of separation less the cost of its two cuts, which is the potential's less what the bare slabs gain in DFT. Band edges are those of the unstrained bulk crystals in HSE06, plus any spin–orbit shift, lined up by the atoms' potentials in each slab's middle, and followed to the interface along any field there. The spin–orbit shifts of PbSe are HSE06's own, on that build. They're how far the whole zone's edges move, against the mean potential, when the coupling is turned on.", "check_against_measurements": {"summary": "The barriers were compared with published measurements on 249 pairs, whatever face was measured and with a pair's two barriers related by its measured gap, and were 0.45 eV off for electrons and 0.53 for holes (root mean square), with the largest misses on wide gaps. Their differences between two substrates under one metal beat predicting none, though for electrons only narrowly without the gaps of over 5 eV, but those between two metals on one substrate didn't: they were 0.44 eV off against 0.38, though 70% of those measured at 0.2 eV or more had the right sign. The works were compared with those of 62 pairs, mostly from liquid drops on ceramics or glass and then raised by 28% (the median by which the solid metals' calculated surface energies exceed their liquids' measured surface tensions), and were 0.76 J/m² too high on average, most of all on nitrides, SiC and diamond, and their differences were worse than predicting none (1.04 against 0.54 J/m²). The dipole is unchecked. Where two metals' barriers were calculated to differ by 0.65 eV or more, the measured difference was typically a third of that, so a ranking of metals is the calculation's, and may not hold in real contacts. The 25 electron barriers that were calculated at 0.6 eV or less, with 1.5 eV or more for holes, were 0.5 eV too low on average. About a fifth of the library was added after this comparison: most of its magnets, ordered alloys and semimetals, every crystal of over 24 atoms, and those with Pr, Nd or a noble gas. Eleven electron barriers with those metals, seven of them Cr's, were then 0.77 eV off, or 0.43 without Cr on BN, which was 2.2 eV too low. Three more were stopped unfinished.", "properties": {"electron barrier": {"bar": "missed, with an error in a change of substrate of 0.63 eV, against a bar of 0.40 and 1.31 for predicting no change", "least_change_taken_as_resolved": "0.65 eV"}, "hole barrier": {"bar": "missed, with an error in a change of substrate of 0.80 eV, against a bar of 0.40 and 1.71 for predicting no change", "least_change_taken_as_resolved": "0.8 eV"}}, "failed": {"a barrier's change between two metals on one substrate": "an error of 0.44 eV, against a bar of 0.40 and 0.38 for predicting no change", "work of separation": "an error in a change of 1.04 J/m², against a bar of 0.45 and 0.54 for predicting no change"}}, "known_limit": "Against measurements of liquid metals on crystals with a gap, this method's works of separation did worse than predicting no change. They are those of ideal, clean faces, and can be many times the measured ones, above all on diamond, SiC and nitrides. Where our DFT code holds a lanthanide's 4f shell in the core, it uses pslibrary's PAW files with an added f projector. That projector was set by agreement with VASP, so a repeat in VASP isn't wholly independent. Our DFT code often warns that a k-mesh, which is shifted off Γ, lacks the crystal's symmetry. For 107 bulk crystals with that warning, the HSE06 gaps were within 0.1 eV of VASP's. Its effect on the slabs is untested.", "warnings": ["The 4f electrons of Tb are held in the core, as for a trivalent atom, by pslibrary's PAW files with an added f projector that was set by agreement with VASP.", "Nothing tests how far the two crystals would react in time, or whether this interface could be grown. Other faces, endings or oxygen contents can give very different values."], "caution": "Some of these results are doubtful; see the notes after them.", "substrate": {"formula": "PbSe", "space_group": "Fm-3m", "lattice_lengths_A": [6.145, 6.145, 6.145], "face": "(100)", "cells_in_the_ending": 1, "outer_planes_before_relaxing": "PbSe, PbSe at 3.1 Å", "on_the_relaxed_bare_face": "each element's outermost atom lies at a depth of 0.0 Å for Se and 0.1 Å for Pb", "hse06_gap_eV": 0.15, "r2scan_rvv10_gap_without_spin_orbit_coupling_eV": 0.57, "spin_orbit_coupling_included": true, "bare_ionisation_energy_eV": 4.51, "bare_electron_affinity_eV": 4.36}, "film": {"formula": "TbAs", "space_group": "Fm-3m", "lattice_lengths_A": [5.824, 5.824, 5.824], "face": "(100)", "cells_in_the_ending": 1, "outer_planes_before_relaxing": "TbAs, TbAs at 2.9 Å", "on_the_relaxed_bare_face": "each element's outermost atom lies at a depth of 0.0 Å for As and 0.1 Å for Tb", "note": "The lattice lengths are the unstrained crystal's, and the bare levels the strained film's.", "bare_work_function_eV": 3.99}, "fit": "9 cells of TbAs(100) on 8 of PbSe(100), with [01-1] along [001], in 151.0 Å² and 200 atoms; the film is strained by −0.5% and −0.5% in the plane and +0.4% along its normal", "values": {"electron_barrier_eV": null, "hole_barrier_eV": null, "work_of_separation_J_per_m2": 0.57, "shortest_distance_across_A": 3.17, "interface_dipole_eV": null}, "standard_errors": {"electron_barrier_eV": null, "hole_barrier_eV": null, "interface_dipole_eV": null}, "definitions": {"electron_barrier_eV": "The substrate's conduction edge less the Fermi level.", "hole_barrier_eV": "The Fermi level less the substrate's valence edge.", "work_of_separation_J_per_m2": "The energy to part the interface into two relaxed slabs, with the film still strained.", "shortest_distance_across_A": "The shortest distance between an atom of the substrate and one of the film.", "interface_dipole_eV": "How far joining raises the film's levels against the substrate's, from where a common vacuum level puts them.", "standard_errors": "Rough allowances for tied endings, a field in a slab, charge in r²SCAN's bands or a semimetal's gap on the k-mesh. They aren't statistical, and leave out the method's own error."}, "search": ["the learned potential PET-MAD, with D3's dispersion, relaxed 32 placings, and has a work of separation of 0.57 J/m² for this one", "PbSe ends, before relaxing and in one cell of its face, in PbSe, PbSe at 3.1 Å", "TbAs ends, before relaxing and in one cell of its face, in TbAs, TbAs at 2.9 Å", "the potential has no spin, and was given Y in place of Tb"], "other_endings": [], "bonding": "shortest distance across 3.17 Å (Tb–Se, the film's atom first); contacts within 1.17 times their covalent radii and 0.7 Å of both atoms' shortest: Tb–Se 2.6 per nm² at 3.17–3.51 Å, Tb–Pb 4.6 per nm² at 3.43–3.87 Å", "structure": {"cell_A": [[8.69, 8.69, 0.0], [-8.69, 8.69, 0.0], [0.0, 0.0, 48.0]], "symbols": "Pb Se Pb Se Pb Se Pb Se Pb Se Pb Se Pb Se Pb Se Pb Se Pb Se Pb Se Pb Se Pb Se Pb Se Pb Se Pb Se Pb Se Pb Se Pb Se Pb Se Pb Se Pb Se Pb Se Pb Se Pb Se Pb Se Pb Se Pb Se Pb Se Pb Se Pb Se Pb Se Pb Se Pb Se Pb Se Pb Se Pb Se Pb Se Pb Se Pb Se Pb Se Pb Se Pb Se Pb Se Pb Se Pb Se Pb Se Pb Se Pb Se Pb Se Pb Se Pb Se Pb Se Pb Se Pb Se Pb Se Pb Se Pb Se Pb Se Pb Se Pb Se Pb Se Pb Se Pb Se Tb As Tb As Tb As Tb As Tb As Tb As Tb As Tb As Tb As Tb As Tb As Tb As Tb As Tb As Tb As Tb As Tb As Tb As Tb As Tb As Tb As Tb As Tb As Tb As Tb As Tb As Tb As Tb As Tb As Tb As Tb As Tb As Tb As Tb As Tb As Tb As", "substrate_atoms": 128, "positions_from_the_learned_potential_A": [[-2.18, 6.52, 7.3], [4.34, 13.03, 7.28], [4.34, 13.04, 10.18], [-2.18, 6.51, 10.18], [-2.17, 6.52, 13.38], [-4.35, 4.35, 13.38], [-4.35, 4.35, 16.46], [-2.17, 6.52, 16.46], [-2.17, 6.52, 19.53], [-4.35, 4.35, 19.53], [-4.35, 4.35, 22.6], [-2.17, 6.52, 22.6], [-2.12, 6.5, 25.77], [-4.35, 4.35, 25.78], [-4.31, 4.4, 28.75], [-2.14, 6.47, 28.74], [-2.18, 10.86, 7.3], [-4.35, 8.68, 7.28], [-4.35, 8.69, 10.18], [-2.18, 10.86, 10.18], [-2.17, 10.86, 13.38], [-4.35, 8.69, 13.38], [-4.35, 8.69, 16.46], [-2.17, 10.86, 16.46], [-2.17, 10.86, 19.53], [-4.35, 8.69, 19.53], [-4.35, 8.69, 22.6], [-2.17, 10.86, 22.6], [-2.12, 10.87, 25.77], [-4.36, 8.68, 25.95], [-4.44, 8.7, 28.75], [-2.16, 10.89, 28.74], [2.17, 2.17, 7.3], [-0.0, 17.37, 7.28], [8.69, 8.69, 10.18], [2.17, 2.17, 10.18], [2.17, 2.17, 13.38], [0.0, 0.0, 13.38], [0.0, 0.0, 16.46], [2.17, 2.17, 16.46], [2.17, 2.17, 19.53], [0.0, 0.0, 19.53], [0.0, 0.0, 22.6], [2.17, 2.17, 22.6], [2.16, 2.22, 25.72], [-8.68, 8.68, 25.91], [-8.57, 8.68, 28.77], [2.16, 2.2, 28.83], [2.17, 6.52, 7.3], [-0.0, 4.34, 7.28], [-0.0, 4.34, 10.18], [2.17, 6.51, 10.18], [2.17, 6.52, 13.38], [0.0, 4.35, 13.38], [0.0, 4.35, 16.46], [2.17, 6.52, 16.46], [2.17, 6.52, 19.53], [0.0, 4.35, 19.53], [0.0, 4.35, 22.6], [2.17, 6.52, 22.6], [2.18, 6.58, 25.79], [0.01, 4.33, 25.78], [-0.03, 4.29, 28.74], [2.18, 6.61, 28.63], [2.17, 10.86, 7.3], [-0.0, 8.68, 7.28], [-0.0, 8.69, 10.18], [2.17, 10.86, 10.18], [2.17, 10.86, 13.38], [0.0, 8.69, 13.38], [0.0, 8.69, 16.46], [2.17, 10.86, 16.46], [2.17, 10.86, 19.53], [0.0, 8.69, 19.53], [0.0, 8.69, 22.6], [2.17, 10.86, 22.6], [2.18, 10.8, 25.77], [-0.03, 8.69, 25.68], [-0.05, 8.69, 28.75], [2.18, 10.76, 28.61], [2.17, 15.21, 7.3], [-0.0, 13.03, 7.28], [-0.0, 13.04, 10.18], [2.17, 15.2, 10.18], [-6.52, 6.52, 13.38], [0.0, 13.04, 13.38], [0.0, 13.04, 16.46], [-6.52, 6.52, 16.46], [-6.52, 6.52, 19.53], [0.0, 13.04, 19.53], [0.0, 13.04, 22.6], [-6.52, 6.52, 22.6], [2.16, 15.14, 25.72], [0.01, 13.03, 25.78], [-0.03, 13.08, 28.74], [2.15, 15.15, 28.83], [6.51, 6.52, 7.3], [-4.35, 13.03, 7.28], [4.34, 4.34, 10.18], [6.51, 6.51, 10.18], [6.52, 6.52, 13.38], [4.35, 4.35, 13.38], [4.35, 4.35, 16.46], [6.52, 6.52, 16.46], [6.52, 6.52, 19.53], [4.35, 4.35, 19.53], [4.35, 4.35, 22.6], [6.52, 6.52, 22.6], [6.47, 6.52, 25.77], [-4.35, 13.01, 25.78], [-4.33, 12.99, 28.73], [-2.2, 15.16, 28.68], [6.51, 10.86, 7.3], [4.34, 8.68, 7.28], [4.34, 8.69, 10.18], [6.51, 10.86, 10.18], [-2.17, 2.17, 13.38], [4.35, 8.69, 13.38], [4.35, 8.69, 16.46], [-2.17, 2.17, 16.46], [-2.17, 2.17, 19.53], [4.35, 8.69, 19.53], [4.35, 8.69, 22.6], [-2.17, 2.17, 22.6], [6.47, 10.85, 25.78], [4.37, 8.68, 25.64], [4.38, 8.68, 28.77], [6.48, 10.9, 28.69], [-0.88, 14.45, 40.58], [4.92, 5.76, 40.72], [4.92, 5.76, 37.78], [-0.88, 14.45, 37.75], [-0.86, 14.43, 34.85], [7.8, 8.66, 34.88], [4.92, 5.76, 32.03], [-0.86, 14.44, 31.95], [-6.67, 8.66, 40.58], [7.82, 8.66, 40.72], [7.82, 8.65, 37.78], [-6.67, 8.65, 37.75], [-6.67, 8.66, 34.86], [2.02, 2.86, 34.87], [7.8, 8.66, 32.07], [-6.67, 8.66, 31.97], [-3.77, 11.55, 40.58], [2.02, 2.86, 40.72], [2.02, 2.86, 37.78], [-3.77, 11.55, 37.75], [-3.79, 11.57, 34.85], [4.92, 5.77, 34.87], [2.02, 2.84, 31.94], [-3.79, 11.57, 31.95], [2.02, 11.55, 40.58], [-0.88, 11.55, 40.72], [-0.87, 11.55, 37.78], [2.02, 11.55, 37.75], [2.02, 11.58, 34.86], [2.02, 14.46, 34.87], [-0.89, 11.55, 32.0], [2.01, 11.59, 32.0], [-3.77, 5.76, 40.58], [2.02, 14.45, 40.72], [2.02, 14.45, 37.78], [-3.77, 5.76, 37.75], [-3.78, 5.75, 34.86], [-3.77, 8.66, 34.88], [2.02, 14.48, 31.94], [-3.79, 5.75, 31.95], [-0.88, 8.66, 40.58], [-3.77, 8.66, 40.72], [-3.77, 8.65, 37.78], [-0.88, 8.65, 37.75], [-0.86, 8.66, 34.85], [-0.89, 11.55, 34.86], [-3.76, 8.66, 32.09], [-0.85, 8.66, 31.9], [4.92, 8.66, 40.58], [2.02, 8.66, 40.72], [2.02, 8.65, 37.78], [4.92, 8.65, 37.75], [4.91, 8.66, 34.86], [4.92, 11.55, 34.87], [2.02, 8.66, 32.04], [4.89, 8.66, 31.89], [-0.88, 2.86, 40.58], [4.92, 11.55, 40.72], [4.92, 11.55, 37.78], [-0.88, 2.86, 37.75], [-0.86, 2.88, 34.85], [-0.89, 5.77, 34.86], [4.92, 11.55, 32.02], [-0.85, 2.88, 31.96], [2.02, 5.76, 40.58], [-0.88, 5.76, 40.72], [-0.87, 5.76, 37.78], [2.02, 5.76, 37.75], [2.02, 5.74, 34.86], [2.02, 8.66, 34.87], [-0.89, 5.77, 32.0], [2.01, 5.73, 32.0]], "relaxed_positions_A": [[-2.18, 6.52, 7.3], [4.34, 13.03, 7.28], [4.34, 13.04, 10.18], [-2.18, 6.51, 10.18], [-2.17, 6.52, 13.38], [-4.35, 4.35, 13.38], [-4.35, 4.35, 16.46], [-2.17, 6.52, 16.46], [-2.17, 6.52, 19.53], [-4.35, 4.35, 19.53], [-4.35, 4.35, 22.6], [-2.17, 6.52, 22.6], [-2.12, 6.49, 25.77], [-4.35, 4.36, 25.77], [-4.33, 4.4, 28.73], [-2.12, 6.47, 28.77], [-2.18, 10.86, 7.3], [-4.35, 8.68, 7.28], [-4.35, 8.69, 10.18], [-2.18, 10.86, 10.18], [-2.17, 10.86, 13.38], [-4.35, 8.69, 13.38], [-4.35, 8.69, 16.46], [-2.17, 10.86, 16.46], [-2.17, 10.86, 19.53], [-4.35, 8.69, 19.53], [-4.35, 8.69, 22.6], [-2.17, 10.86, 22.6], [-2.12, 10.87, 25.77], [-4.36, 8.68, 25.91], [-4.42, 8.69, 28.72], [-2.12, 10.89, 28.77], [2.17, 2.17, 7.3], [-0.0, 17.37, 7.28], [8.69, 8.69, 10.18], [2.17, 2.17, 10.18], [2.17, 2.17, 13.38], [0.0, 0.0, 13.38], [0.0, 0.0, 16.46], [2.17, 2.17, 16.46], [2.17, 2.17, 19.53], [0.0, 0.0, 19.53], [0.0, 0.0, 22.6], [2.17, 2.17, 22.6], [2.16, 2.22, 25.71], [-8.67, 8.68, 25.88], [-8.6, 8.69, 28.73], [2.16, 2.19, 28.83], [2.17, 6.52, 7.3], [-0.0, 4.34, 7.28], [-0.0, 4.34, 10.18], [2.17, 6.51, 10.18], [2.17, 6.52, 13.38], [0.0, 4.35, 13.38], [0.0, 4.35, 16.46], [2.17, 6.52, 16.46], [2.17, 6.52, 19.53], [0.0, 4.35, 19.53], [0.0, 4.35, 22.6], [2.17, 6.52, 22.6], [2.18, 6.57, 25.77], [0.0, 4.32, 25.78], [-0.02, 4.29, 28.74], [2.18, 6.6, 28.63], [2.17, 10.86, 7.3], [-0.0, 8.68, 7.28], [-0.0, 8.69, 10.18], [2.17, 10.86, 10.18], [2.17, 10.86, 13.38], [0.0, 8.69, 13.38], [0.0, 8.69, 16.46], [2.17, 10.86, 16.46], [2.17, 10.86, 19.53], [0.0, 8.69, 19.53], [0.0, 8.69, 22.6], [2.17, 10.86, 22.6], [2.18, 10.81, 25.76], [-0.03, 8.68, 25.67], [-0.04, 8.69, 28.73], [2.18, 10.77, 28.62], [2.17, 15.21, 7.3], [-0.0, 13.03, 7.28], [-0.0, 13.04, 10.18], [2.17, 15.2, 10.18], [-6.52, 6.52, 13.38], [0.0, 13.04, 13.38], [0.0, 13.04, 16.46], [-6.52, 6.52, 16.46], [-6.52, 6.52, 19.53], [0.0, 13.04, 19.53], [0.0, 13.04, 22.6], [-6.52, 6.52, 22.6], [2.16, 15.15, 25.72], [0.0, 13.04, 25.77], [-0.02, 13.08, 28.74], [2.16, 15.17, 28.83], [6.51, 6.52, 7.3], [-4.35, 13.03, 7.28], [4.34, 4.34, 10.18], [6.51, 6.51, 10.18], [6.52, 6.52, 13.38], [4.35, 4.35, 13.38], [4.35, 4.35, 16.46], [6.52, 6.52, 16.46], [6.52, 6.52, 19.53], [4.35, 4.35, 19.53], [4.35, 4.35, 22.6], [6.52, 6.52, 22.6], [6.47, 6.51, 25.77], [-4.35, 13.0, 25.77], [-4.34, 12.98, 28.72], [-2.23, 15.17, 28.72], [6.51, 10.86, 7.3], [4.34, 8.68, 7.28], [4.34, 8.69, 10.18], [6.51, 10.86, 10.18], [-2.17, 2.17, 13.38], [4.35, 8.69, 13.38], [4.35, 8.69, 16.46], [-2.17, 2.17, 16.46], [-2.17, 2.17, 19.53], [4.35, 8.69, 19.53], [4.35, 8.69, 22.6], [-2.17, 2.17, 22.6], [6.47, 10.86, 25.77], [4.37, 8.68, 25.65], [4.37, 8.68, 28.75], [6.46, 10.88, 28.72], [-0.88, 14.45, 40.58], [4.92, 5.76, 40.72], [4.92, 5.76, 37.78], [-0.88, 14.45, 37.75], [-0.86, 14.44, 34.85], [7.81, 8.66, 34.87], [4.93, 5.76, 32.01], [-0.85, 14.43, 31.93], [-6.67, 8.66, 40.58], [7.81, 8.66, 40.72], [7.81, 8.66, 37.78], [-6.67, 8.66, 37.75], [-6.67, 8.66, 34.85], [2.02, 2.86, 34.88], [7.81, 8.66, 32.07], [-6.67, 8.66, 31.93], [-3.78, 11.56, 40.58], [2.02, 2.87, 40.72], [2.02, 2.86, 37.78], [-3.77, 11.56, 37.75], [-3.78, 11.57, 34.85], [4.92, 5.77, 34.86], [2.02, 2.85, 31.93], [-3.79, 11.57, 31.93], [2.02, 11.56, 40.58], [-0.88, 11.56, 40.72], [-0.88, 11.55, 37.78], [2.02, 11.56, 37.75], [2.02, 11.57, 34.85], [2.02, 14.46, 34.88], [-0.9, 11.55, 31.98], [2.01, 11.58, 31.96], [-3.78, 5.76, 40.58], [2.02, 14.45, 40.72], [2.02, 14.45, 37.78], [-3.77, 5.76, 37.75], [-3.78, 5.75, 34.85], [-3.77, 8.66, 34.87], [2.02, 14.47, 31.93], [-3.79, 5.74, 31.93], [-0.88, 8.66, 40.58], [-3.77, 8.66, 40.72], [-3.77, 8.66, 37.78], [-0.88, 8.66, 37.75], [-0.86, 8.66, 34.85], [-0.88, 11.55, 34.86], [-3.77, 8.66, 32.09], [-0.86, 8.66, 31.9], [4.91, 8.66, 40.58], [2.02, 8.66, 40.72], [2.02, 8.66, 37.78], [4.92, 8.66, 37.75], [4.91, 8.66, 34.85], [4.92, 11.55, 34.86], [2.02, 8.66, 32.01], [4.9, 8.66, 31.89], [-0.88, 2.87, 40.58], [4.92, 11.56, 40.72], [4.92, 11.55, 37.78], [-0.88, 2.86, 37.75], [-0.86, 2.88, 34.85], [-0.88, 5.77, 34.86], [4.93, 11.55, 32.01], [-0.85, 2.88, 31.93], [2.02, 5.76, 40.58], [-0.88, 5.76, 40.72], [-0.88, 5.76, 37.78], [2.02, 5.76, 37.75], [2.02, 5.75, 34.85], [2.02, 8.66, 34.86], [-0.9, 5.77, 31.98], [2.01, 5.73, 31.95]], "largest_force_eV_per_A": 0.024}, "notes_on_the_results": {"warnings": ["Spin–orbit coupling may close or invert PbSe's gap, so its edges may be out by a few tenths of an eV.", "TbAs has few states at its Fermi level, which its faces, strain or doping can therefore move, and it's calculated without spin–orbit coupling.", "The comparison with measurements had no search of the whole zone, and took every spin–orbit shift from r²SCAN, so it doesn't test how the edges of PbSe are found here."], "why_null": "Values of electron_barrier_eV, hole_barrier_eV and interface_dipole_eV that aren't known to be sound are left out."}, "run_times": ["structure search with the learned potential PET-MAD and D3 (200 atoms): 169 s on 16 vCPUs (Intel Xeon).", "r²SCAN+rVV10 potentials and edges of a bulk crystal in our DFT code (2 atoms): 4 s on 16 vCPUs (AMD EPYC).", "HSE06 band edges of a bulk crystal in our DFT code (2 atoms): 6 s on 16 vCPUs (AMD EPYC).", "r²SCAN+rVV10 relaxation of a slab in our DFT code, 3 runs (72 to 200 atoms): 37 to 1,018 s each on 16 vCPUs (AMD EPYC, Intel Xeon).", "r²SCAN+rVV10 single point of a slab in our DFT code, 2 runs (128 to 200 atoms): 112 to 837 s each on 60 vCPUs (AMD EPYC, Intel Xeon).", "r²SCAN+rVV10 single point of a slab in our DFT code (72 atoms): 50 s on 16 vCPUs (AMD EPYC).", "HSE06 band edges of PbSe, at listed points and over the zone, in our DFT code (2 atoms): 9 s on 16 vCPUs (Intel Xeon).", "HSE06 band edges of PbSe over the zone, without and with spin–orbit coupling, each started from r²SCAN, in our DFT code (2 atoms): 41 s on 16 vCPUs (Intel Xeon)."]}